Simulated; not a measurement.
{"series": "Adsorption of InMe3 on H-ended (100) faces", "what_changes": "the semiconductor", "about": "These values are gathered from the members' own records, and the series may have further members that aren't given here. A pair of members is compared in the methods that have both. The methods disagree on it if two put it in opposite orders, each by more than any stated margin, and it's otherwise too close to tell if one is within that margin. Signs are counted likewise. A percentage is null where the mean size is within the margin. Agreement between methods doesn't show that they're right.", "quantities": [{"quantity": "adsorption energy, in eV", "methods_and_checks": ["Plane-wave PAW DFT, with one adsorbate in a periodic slab's cell. A learned potential proposed the poses, r²SCAN+rVV10 relaxed the best, and the other functionals took its lowest structure, which they relaxed again on metals and left as it was elsewhere, so another form may be lower in them. Each value is for the lowest structure found in which the adsorbate stays whole, counted from the clean slab and the free adsorbate, and is negative for binding. A member that reacted in every start, or in effect in its lowest structure, is missing. Reactions weren't searched for and no barrier was calculated, so a member with no remark on a lower product may be only metastable too. Members can also differ in their cell, as each one's coverage shows, and unlike surfaces in their slab's thickness and in how fully they're ended."], "members": [{"member": "diamond(100)-(2×1), with one H on each dimer atom", "note": "1.0 per nm²; no bond to the surface; its class is unchecked against measurements", "r²SCAN+rVV10": -0.51, "rev-vdW-DF2": -0.42, "RPBE-D3": -0.49, "HSE06-D3": -0.55, "ωB97M-V": -0.58}, {"member": "Si(100)-(2×1), with one H on each dimer atom", "note": "0.8 per nm²; In partly bonded to the surface's H at 2.24 Å; the search also met a lower product of a reaction, at -1.52 eV in r²SCAN+rVV10; its class is unchecked against measurements", "r²SCAN+rVV10": -0.5, "rev-vdW-DF2": -0.46, "RPBE-D3": -0.41, "HSE06-D3": -0.63, "ωB97M-V": -0.56}, {"member": "Si₀.₅Ge₀.₅(100)-(2×1), with one H on each dimer atom", "note": "0.8 per nm²; In partly bonded to the surface's H at 2.22 Å; the search also met a lower product of a reaction, at -0.97 eV in r²SCAN+rVV10; its class is unchecked against measurements", "r²SCAN+rVV10": -0.54, "rev-vdW-DF2": -0.48, "RPBE-D3": -0.44, "HSE06-D3": -0.67, "ωB97M-V": -0.58}, {"member": "Ge(100)-(2×1), with one H on each dimer atom", "note": "0.8 per nm²; In partly bonded to the surface's H at 2.21 Å; the search also met a lower product of a reaction, at -0.91 eV in r²SCAN+rVV10; its class is unchecked against measurements", "r²SCAN+rVV10": -0.56, "rev-vdW-DF2": -0.47, "RPBE-D3": -0.45, "HSE06-D3": -0.69, "ωB97M-V": -0.6}, {"member": "GaAs(100)-(2×2), ending in As dimers with one H each", "note": "0.8 per nm²; In bonded to the surface's As at 2.88 Å; the search also met a lower product of a reaction, at -1.84 eV in r²SCAN+rVV10; its class is unchecked against measurements", "r²SCAN+rVV10": -0.87, "rev-vdW-DF2": -0.72, "RPBE-D3": -0.75, "HSE06-D3": -1.06, "ωB97M-V": -0.91}, {"member": "InP(100)-(2×2), ending in P dimers with one H each", "note": "0.7 per nm²; In bonded to the surface's P at 2.74 Å; the search also met a lower product of a reaction, at -2.26 eV in r²SCAN+rVV10; its class is unchecked against measurements", "r²SCAN+rVV10": -1.01, "rev-vdW-DF2": -0.85, "RPBE-D3": -0.84, "HSE06-D3": -1.16, "ωB97M-V": -1.03}], "agreement": {"margin": 0.05, "all methods": {"on_each_member's_sign": {"agree": 6, "disagree": 0}, "on_each_pair's_order": {"agree": 9, "disagree": 1, "too_close_to_tell": 5}}, "rev-vdW-DF2 against r²SCAN+rVV10": {"on_each_member's_sign": {"agree": 6, "disagree": 0}, "on_each_pair's_order": {"agree": 9, "disagree": 0, "too_close_to_tell": 6}, "mean_difference": 0.0983, "mean_absolute_difference_as_percent_of_the_mean_size": 14.8, "mean_absolute_difference_in_changes_between_members_as_percent_of_their_mean_size": 23.8}, "RPBE-D3 against r²SCAN+rVV10": {"on_each_member's_sign": {"agree": 6, "disagree": 0}, "on_each_pair's_order": {"agree": 9, "disagree": 0, "too_close_to_tell": 6}, "mean_difference": 0.102, "mean_absolute_difference_as_percent_of_the_mean_size": 15.3, "mean_absolute_difference_in_changes_between_members_as_percent_of_their_mean_size": 23.3}, "HSE06-D3 against r²SCAN+rVV10": {"on_each_member's_sign": {"agree": 6, "disagree": 0}, "on_each_pair's_order": {"agree": 10, "disagree": 0, "too_close_to_tell": 5}, "mean_difference": -0.128, "mean_absolute_difference_as_percent_of_the_mean_size": 19.3, "mean_absolute_difference_in_changes_between_members_as_percent_of_their_mean_size": 22.2}, "ωB97M-V against r²SCAN+rVV10": {"on_each_member's_sign": {"agree": 6, "disagree": 0}, "on_each_pair's_order": {"agree": 9, "disagree": 0, "too_close_to_tell": 6}, "mean_difference": -0.045, "mean_absolute_difference_as_percent_of_the_mean_size": 6.8, "mean_absolute_difference_in_changes_between_members_as_percent_of_their_mean_size": 8.5}}}]}